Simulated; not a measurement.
{"reaction": "Rh(Me-amd)(CO)2 + SiH4 → RhH(Me-amd)(SiH3)(CO)2", "what": "Oxidative addition in the gas: the metal inserts into the Si–H bond of SiH4.", "abbreviations": {"Me-amd": "N,N'-dimethylacetamidinate, C4H9N2"}, "about": "One reaction of two uncharged molecules in the gas. The first is a precursor for atomic layer or chemical vapour deposition, a fragment of one or the product of its earlier exchanges, and the other a co-reactant, etchant, by-product or radical that it may meet. Such reactions run where doses overlap, and are only analogues of those on a surface. The reaction was listed by rule, so the same pair may react faster in another way, and its molecules may never have been made. Each is taken as a monomer, though some, such as BH3 and many of Al's, dimerise. Formulas show which atoms are joined, and no multiple bonds.", "method": {"program": "PySCF 2.15.1, in Gaussian basis sets with density fitting. Elements beyond Kr have scalar-relativistic core potentials, and lighter ones no relativity.", "search": "The learned potential OrbMol-v2 searched each molecule's shapes, conformers and spins. It sought the path from random guesses with the bonds half made, and by drawing the free molecules together, and followed each saddle down on both sides. Isomers of one complex are taken to interconvert freely.", "structures": "The lowest few forms of each molecule and the lowest path's saddles were relaxed in ωB97X-D3(BJ), in def2-TZVP with def2-SVP on C and H. So were that path's intermediates, and the reactants' complex and the deepest one where the potential binds them by over 34 kJ/mol, in one whole spin. That functional also gave the harmonic vibrations (by finite differences), the dipoles, the Mayer bond orders and the Hirshfeld charges, whose free atoms are spherical, spin-restricted Hartree–Fock ones.", "energies": "Single points on those structures in def2-TZVPD, with no counterpoise correction. ωB97M-V is the main method, and each molecule has the spin that is lowest in it. Open shells are unrestricted, and so is a singlet saddle, pair's complex or molecule with a partly filled d shell, where ωB97X-D3(BJ) finds that lower. Those states were tested for stability only in that functional, from which the others start. The d⁰ molecules of Cr, Ru and Os were tested too, unless a doubt says otherwise, but are taken as open shells only where all four functionals prefer that by 8 kJ/mol or more, since exact exchange favours it. Other singlet molecules are restricted and untested. r²SCAN has no exact exchange, and usually puts barriers too low. Spin–orbit coupling is left out, but for the levels of free O, OH and halogen atoms, which are from separate first-order PBE0 runs in our DFT code.", "thermal_terms": "Ideal gases at 1 bar, of rigid rotors with unscaled harmonic vibrations, each in one conformer. The entropy of modes under about 100 cm⁻¹ is damped by Grimme's formula. All the methods share these terms.", "rates": "Transition-state theory from the free reactants over each saddle, with Eckart's tunnelling. That is in series with their meeting, as hard spheres 5 Å across, and with the products' parting, by detailed balance with such a meeting (or for a single product, with its falling apart at kT/h). They're forward rates, in the limit of high pressure, with any complex in a steady state. An error of 10 kJ/mol changes one eightfold at 300 °C. The shared entropies' error can be tenfold too, and isn't in the spread."}, "known_errors": ["Against measurements on small molecules, ωB97M-V missed three of our five marks. Its reaction enthalpies are off by 7 kJ/mol on average (8%) in 27 cases with no transition metal, which passed, and by 20 (24%) in 14 with one, which missed. Its 16 rates of abstraction are off threefold on average, which passed. Its 12 other rates are off twentyfold, and their changes between like cases by 106%, which missed. The worst are its only two of transition metals: Ti(NMe2)4 with NH3 is ten million times too slow, for no known reason, and Fe(CO)4 with H2, which changes spin, 20,000 times too fast. Its 20 activation energies are off by 7 kJ/mol (42%), which missed. In that order CCSD(T), which lacks that Ti case, is off by 6%, 16%, elevenfold, eightfold and 21%. Four more cases have no calculated rate. Nearly all the rates are of silanes and germanes, and none is of Mo, W, Ru, Rh or Ir, nor of an exchange between centres, a silylation, an addition to an oxo or a transfer of O.", "In 47 random cases with a rate, most of them small, a separate search from other random starts gave one over ten times higher in 1 (2%), by 300,000 times, and over ten times lower in 2.", "DFT refines only the potential's lowest saddle for a stage, unless that fails. "], "molecules": {"Rh(Me-amd)(CO)2": {"spin": "singlet", "charges_e": ["Rh +0.22"], "dipole_D": 3.68, "symmetry_number": 1}, "SiH4": {"spin": "singlet", "reacting_bonds": ["Si–H 1.48 Å, order 0.96"], "charges_e": ["Si +0.29"], "dipole_D": 0.0, "symmetry_number": 12}, "RhH(Me-amd)(SiH3)(CO)2": {"spin": "singlet", "reacting_bonds": ["Rh–Si 2.33 Å, order 0.83", "Rh–H 1.56 Å, order 0.83"], "charges_e": ["Rh +0.27"], "dipole_D": 3.87, "symmetry_number": 1}}, "the_parted_bond_in_the_product": "Si–H 2.56 Å, order 0.07", "reaction_enthalpy_at_298_K_kJ_mol": {"ωB97M-V": -14.3, "PW6B95-D3(BJ)": -0.3, "PBE0-D3(BJ)": -9.8, "r²SCAN-D4": -12.3, "range": "14.0 kJ/mol, 153% of their mean size", "signs": "too near zero to tell"}, "of_which_zero_point_kJ_mol": 6.0, "reaction_entropy_at_298_K_J_mol_K": -129.8, "ωB97M-V_reaction_free_energy_at_1_bar_kJ_mol": {"100 °C": 34.7, "200 °C": 48.2, "300 °C": 61.5, "400 °C": 74.7}, "paths": [{"whole_spin": "singlet", "tries": 144, "path": "The lowest found. A lower one may exist.", "stages": [{"saddle_between": "the reactants' complex and the product, by descents on the potential, whose saddle is like this one", "imaginary_mode_cm-1": "164i", "enthalpy_over_the_free_reactants_at_298_K_kJ_mol": {"ωB97M-V": 43.2, "PW6B95-D3(BJ)": 47.9, "PBE0-D3(BJ)": 38.5, "r²SCAN-D4": 37.4, "range": "10.5 kJ/mol, 25% of their mean size", "signs": "agree"}, "of_which_zero_point_kJ_mol": 3.1, "entropy_at_298_K_J_mol_K": -141.1, "parting": ["Si–H 1.64 Å, order 0.61"], "forming": ["Rh–Si 2.58 Å, order 0.45", "Rh–H 1.71 Å, order 0.38"], "charge_on_the_first_reactants_atoms_e": 0.08, "structure_Å": "Rh 0.00 0.00 0.00; C -0.19 -3.45 0.01; H -0.90 -4.02 -0.62; H 0.73 -4.04 0.12; H -0.65 -3.36 1.01; N 0.07 -2.12 -0.51; C 0.29 -1.84 -1.77; C 0.33 -2.84 -2.90; H -0.64 -2.86 -3.42; H 0.55 -3.85 -2.52; H 1.10 -2.57 -3.63; N 0.45 -0.53 -1.93; C 0.42 0.18 -3.19; H 0.90 -0.40 -3.99; H 0.97 1.13 -3.09; H -0.61 0.42 -3.51; C 1.45 1.25 0.07; O 2.30 2.01 0.06; C -0.31 0.10 1.86; O -0.51 0.11 2.98; Si -2.47 -0.50 -0.55; H -1.46 0.79 -0.41; H -3.70 0.35 -0.58; H -2.37 -1.18 -1.86; H -2.70 -1.47 0.55"}]}], "rates": {"°C": [100, 200, 300, 400], "log10_rate_constant_cm3_per_molecule_and_s": {"ωB97M-V": [-19.9, -18.5, -17.6, -16.9], "PW6B95-D3(BJ)": [-20.6, -19.0, -18.0, -17.3], "PBE0-D3(BJ)": [-19.3, -18.0, -17.2, -16.6], "r²SCAN-D4": [-19.1, -17.9, -17.1, -16.5], "range": [1.5, 1.1, 0.9, 0.8]}, "ωB97M-V_log10_chance_per_collision": [-10.5, -9.2, -8.3, -7.7], "ωB97M-V_limited_at_300_°C_by": "a saddle", "ωB97M-V_tunnelling_factor_at_the_highest_saddle": [1.0, 1.0, 1.0, 1.0]}, "doubts": ["A single product has to lose its energy in collisions, so at a reactor's low pressure the rate can be far lower, or the product may fall apart in another way."], "run_times": ["search over shapes, conformers and spins, with the learned potential OrbMol-v2, 2 runs (5 to 20 atoms): 13 to 113 s each on 4 vCPUs (AMD EPYC, Intel Xeon).", "ωB97X-D3(BJ) relaxations and vibrations, and single points in four functionals, in PySCF, 2 runs (20 to 25 atoms): 1,319 to 5,428 s each on 16 vCPUs (AMD EPYC).", "ωB97X-D3(BJ) relaxations and vibrations, and single points in four functionals, in PySCF (5 atoms): 24 s on 4 vCPUs (AMD EPYC).", "search over shapes, conformers and spins, with the learned potential OrbMol-v2 (25 atoms): 165 s on 16 vCPUs (AMD EPYC).", "search for a reaction's path, with the learned potential OrbMol-v2, 2 runs (25 atoms): 1,108 to 1,271 s each on 16 vCPUs (AMD EPYC).", "ωB97X-D3(BJ) saddle search and vibrations, and single points in four functionals, in PySCF (25 atoms): 3,730 s on 16 vCPUs (AMD EPYC)."]}